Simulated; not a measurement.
{"material": "Pm-3m TbMg(100) on R-3m CuRhO₂(01-12)", "family": "metals on semiconductors and insulators", "design": {"substrate": "CuRhO2", "film": "TbMg", "fit": 1}, "method": "One abrupt interface between two stoichiometric slabs in vacuum, at 0 K, with the film strained to the substrate. Each crystal was relaxed beforehand in r²SCAN+rVV10 in VASP. The learned potential PET-MAD ranked its faces and endings, and with D3 chose the arrangement, and but for a ferromagnet set the film's thinning and inner displacements and each slab's far face, which DFT holds as they are. r²SCAN+rVV10 in our DFT code (PAW, 480 eV, dipole correction) relaxed up to 6 Å on each side of the interface, and the same atoms of each slab alone, for up to three pairs of endings. The values are those of the pair with the highest work of separation less what its two cuts cost in the potential. Band edges are those of the unstrained bulk crystals in HSE06, plus any spin–orbit shift from r²SCAN in VASP, lined up by the atoms' potentials in each slab's middle, and followed to the interface along any field there.", "check_against_measurements": {"summary": "The barriers were compared with published measurements on 249 pairs, whatever face was measured and with a pair's two barriers related by its measured gap, and were 0.45 eV off for electrons and 0.53 for holes (root mean square), with the largest misses on wide gaps. Their differences between two substrates under one metal beat predicting none, though for electrons only narrowly without the gaps of over 5 eV, but those between two metals on one substrate didn't: they were 0.44 eV off against 0.38, though 70% of those measured at 0.2 eV or more had the right sign. The works were compared with those of 62 pairs, mostly from liquid drops on ceramics or glass and then raised by 28% (the median by which the solid metals' calculated surface energies exceed their liquids' measured surface tensions), and were 0.76 J/m² too high on average, most of all on nitrides, SiC and diamond, and their differences were worse than predicting none (1.04 against 0.54 J/m²). The dipole is unchecked. Where two metals' barriers were calculated to differ by 0.65 eV or more, the measured difference was typically a third of that, so a ranking of metals is the calculation's, and may not hold in real contacts. The 25 electron barriers that were calculated at 0.6 eV or less, with 1.5 eV or more for holes, were 0.5 eV too low on average. About a fifth of the library was added after this comparison: most of its magnets, ordered alloys and semimetals, every crystal of over 24 atoms, and those with Pr, Nd or a noble gas. Eleven electron barriers with those metals, seven of them Cr's, were then 0.77 eV off, or 0.43 without Cr on BN, which was 2.2 eV too low. Three more were stopped unfinished.", "properties": {"electron barrier": {"bar": "missed, with an error in a change of substrate of 0.63 eV, against a bar of 0.40 and 1.31 for predicting no change", "least_change_taken_as_resolved": "0.65 eV"}, "hole barrier": {"bar": "missed, with an error in a change of substrate of 0.80 eV, against a bar of 0.40 and 1.71 for predicting no change", "least_change_taken_as_resolved": "0.8 eV"}}, "failed": {"a barrier's change between two metals on one substrate": "an error of 0.44 eV, against a bar of 0.40 and 0.38 for predicting no change", "work of separation": "an error in a change of 1.04 J/m², against a bar of 0.45 and 0.54 for predicting no change"}}, "known_limit": "Against measurements of liquid metals on crystals with a gap, this method's works of separation did worse than predicting no change. They are those of ideal, clean faces, and can be many times the measured ones, above all on diamond, SiC and nitrides. Where our DFT code holds a lanthanide's 4f shell in the core, it uses pslibrary's PAW files with an added f projector. That projector was set by agreement with VASP, so a repeat in VASP isn't wholly independent. Our DFT code often warns that a k-mesh, which is shifted off Γ, lacks the crystal's symmetry. For 107 bulk crystals with that warning, the HSE06 gaps were within 0.1 eV of VASP's. Its effect on the slabs is untested.", "warnings": ["The 4f electrons of Tb are held in the core, as for a trivalent atom.", "Nothing tests whether the two crystals would react, or whether this interface could be grown. Other faces, endings or oxygen contents can give very different values."], "substrate": {"formula": "CuRhO2", "space_group": "R-3m", "lattice_lengths_A": [3.072, 3.072, 17.074], "face": "(01-12)", "cells_in_the_ending": 1, "outer_planes_before_relaxing": "O, CuRh at 0.5 Å, O at 1.1 Å, O at 2.5 Å", "hse06_gap_eV": 2.29, "spin_orbit_coupling_included": true, "bare_ionisation_energy_eV": 5.81, "bare_electron_affinity_eV": 3.52}, "film": {"formula": "TbMg", "space_group": "Pm-3m", "lattice_lengths_A": [3.788, 3.788, 3.788], "face": "(100)", "cells_in_the_ending": 1, "outer_planes_before_relaxing": "Tb, Mg at 1.9 Å", "bare_work_function_eV": 2.92}, "fit": "5 cells of TbMg(100) on 4 of CuRhO₂(01-12), with [02-1] along [4-1-3-1], in 73.3 Å² and 184 atoms; the film is strained by +2.6% and −0.5% in the plane and −1.1% along its normal", "values": {"electron_barrier_eV": 0.83, "hole_barrier_eV": 1.46, "work_of_separation_J_per_m2": 3.87, "shortest_distance_across_A": 2.15, "interface_dipole_eV": -1.43}, "standard_errors": {}, "definitions": {"electron_barrier_eV": "The substrate's conduction edge less the Fermi level.", "hole_barrier_eV": "The Fermi level less the substrate's valence edge.", "work_of_separation_J_per_m2": "The energy to part the interface into two relaxed slabs, with the film still strained.", "shortest_distance_across_A": "The shortest distance between an atom of the substrate and one of the film.", "interface_dipole_eV": "How far joining raises the film's levels against the substrate's, from where a common vacuum level puts them."}, "search": ["the learned potential PET-MAD, with D3's dispersion, relaxed 32 placings of 2 pairs of endings, and has a work of separation of 3.88 J/m² for this one", "CuRhO₂ ends, before relaxing and in one cell of its face, in O, CuRh at 0.5 Å, O at 1.1 Å, O at 2.5 Å", "TbMg ends, before relaxing and in one cell of its face, in Tb, Mg at 1.9 Å", "the potential has no spin, and was given Y in place of Tb"], "other_endings": [], "bonding": "shortest distance across 2.15 Å (Tb–O, the film's atom first); contacts within 1.17 times their covalent radii and 0.7 Å of both atoms' shortest: Tb–O 12.3 per nm² at 2.15–2.76 Å, Tb–Rh 9.6 per nm² at 2.52–2.89 Å, Tb–Cu 2.7 per nm² at 2.78–3.00 Å", "structure": {"cell_A": [[6.144, 5.961, 0.0], [-6.144, 5.961, 0.0], [0.0, 0.0, 50.4]], "symbols": "O Cu Rh O O Cu Rh O O Cu Rh O O Cu Rh O O Cu Rh O O Cu Rh O O Cu Rh O O Cu Rh O O Cu Rh O O Cu Rh O O Cu Rh O O Cu Rh O O Cu Rh O O Cu Rh O O Cu Rh O O Cu Rh O O Cu Rh O O Cu Rh O O Cu Rh O O Cu Rh O O Cu Rh O O Cu Rh O O Cu Rh O O Cu Rh O O Cu Rh O O Cu Rh O O Cu Rh O O Cu Rh O O Cu Rh O O Cu Rh O O Cu Rh O O Cu Rh O O Cu Rh O O Cu Rh O O Cu Rh O O Cu Rh O Mg Tb Mg Tb Mg Tb Mg Tb Mg Tb Mg Tb Mg Tb Mg Tb Mg Tb Mg Tb Mg Tb Mg Tb Mg Tb Mg Tb Mg Tb Mg Tb Mg Tb Mg Tb Mg Tb Mg Tb", "substrate_atoms": 144, "positions_from_the_learned_potential_A": [[-3.08, 7.3, 7.1], [3.07, 5.63, 7.76], [-1.54, 8.48, 7.57], [3.07, 3.83, 8.09], [-1.54, 8.12, 9.53], [-1.53, 6.34, 9.99], [3.07, 3.39, 10.08], [4.61, 4.62, 10.63], [-3.07, 8.92, 12.09], [-3.07, 7.17, 12.64], [-1.54, 10.15, 12.64], [3.07, 5.43, 13.18], [-1.54, 9.71, 14.63], [-1.54, 7.97, 15.18], [3.07, 4.98, 15.18], [-1.54, 6.22, 15.72], [3.07, 4.54, 17.17], [-3.07, 8.76, 17.72], [4.61, 5.78, 17.72], [-3.07, 7.01, 18.26], [4.61, 5.33, 19.71], [-1.54, 9.55, 20.26], [-3.07, 6.57, 20.26], [-1.54, 7.8, 20.8], [-0.0, 6.12, 22.25], [3.07, 4.38, 22.8], [-1.54, 7.36, 22.8], [-3.07, 8.59, 23.34], [-1.52, 6.91, 24.8], [4.51, 5.15, 25.04], [-3.06, 8.16, 25.3], [-1.53, 9.43, 25.63], [0.05, 7.76, 27.4], [-2.98, 5.8, 27.61], [-1.57, 8.89, 27.99], [2.98, 4.13, 28.28], [-0.0, 1.34, 7.1], [-0.0, 5.63, 7.76], [1.53, 2.52, 7.57], [-0.0, 3.83, 8.09], [1.54, 2.16, 9.53], [-4.61, 6.34, 9.99], [-0.0, 3.39, 10.08], [1.54, 4.62, 10.63], [0.0, 2.96, 12.09], [0.0, 1.21, 12.64], [1.54, 4.19, 12.64], [0.0, 5.43, 13.18], [1.54, 3.75, 14.63], [1.54, 2.0, 15.18], [0.0, 4.98, 15.18], [-4.61, 6.22, 15.72], [0.0, 4.54, 17.17], [0.0, 2.8, 17.72], [1.54, 5.78, 17.72], [0.0, 1.05, 18.26], [1.54, 5.33, 19.71], [1.54, 3.59, 20.26], [0.0, 0.61, 20.26], [1.54, 1.84, 20.8], [-3.07, 6.12, 22.25], [0.0, 4.38, 22.8], [-4.61, 7.36, 22.8], [0.0, 2.63, 23.34], [-4.6, 6.92, 24.78], [1.55, 5.17, 25.23], [-0.0, 2.19, 25.32], [1.53, 3.44, 25.67], [-3.02, 7.62, 27.28], [-0.21, 11.32, 26.92], [1.53, 2.73, 27.94], [0.12, 4.19, 28.71], [-0.0, 7.3, 7.1], [-0.0, 11.59, 7.76], [1.53, 8.48, 7.57], [-0.0, 9.79, 8.09], [1.54, 8.12, 9.53], [1.54, 6.34, 9.99], [-0.0, 9.35, 10.08], [-4.61, 4.62, 10.63], [0.0, 8.92, 12.09], [0.0, 7.17, 12.64], [1.54, 10.15, 12.64], [0.0, 11.39, 13.18], [1.54, 9.71, 14.63], [1.54, 7.97, 15.18], [0.0, 10.95, 15.18], [1.54, 6.22, 15.72], [0.0, 10.5, 17.17], [0.0, 8.76, 17.72], [-4.61, 5.78, 17.72], [0.0, 7.01, 18.26], [-4.61, 5.33, 19.71], [1.54, 9.55, 20.26], [0.0, 6.57, 20.26], [1.54, 7.8, 20.8], [3.07, 6.12, 22.25], [0.0, 10.34, 22.8], [1.54, 7.36, 22.8], [0.0, 8.59, 23.34], [1.55, 6.93, 24.81], [-4.57, 5.16, 25.16], [0.01, 8.17, 25.33], [1.54, 9.43, 25.72], [3.08, 7.7, 27.47], [0.22, 5.95, 27.88], [1.55, 8.96, 28.11], [0.0, 10.29, 28.63], [3.07, 7.3, 7.1], [-3.08, 5.63, 7.76], [-1.54, 2.52, 7.57], [-3.08, 3.83, 8.09], [-1.54, 2.16, 9.53], [4.61, 6.34, 9.99], [-3.07, 3.39, 10.08], [-1.54, 4.62, 10.63], [3.07, 8.92, 12.09], [3.07, 7.17, 12.64], [-1.54, 4.19, 12.64], [-3.07, 5.43, 13.18], [-1.54, 3.75, 14.63], [-1.54, 2.0, 15.18], [-3.07, 4.98, 15.18], [4.61, 6.22, 15.72], [-3.07, 4.54, 17.17], [3.07, 8.76, 17.72], [-1.54, 5.78, 17.72], [3.07, 7.01, 18.26], [-1.54, 5.33, 19.71], [-1.54, 3.59, 20.26], [3.07, 6.57, 20.26], [-1.54, 1.84, 20.8], [-0.0, 0.16, 22.25], [-3.07, 4.38, 22.8], [4.61, 7.36, 22.8], [3.07, 8.59, 23.34], [4.58, 6.93, 24.78], [-1.53, 5.16, 25.24], [3.07, 8.19, 25.34], [-1.52, 3.44, 25.77], [-0.02, 1.48, 27.44], [2.97, 5.82, 27.56], [-1.44, 2.81, 28.14], [-2.94, 4.19, 28.58], [0.75, 6.34, 43.3], [-0.48, 8.73, 41.38], [0.75, 6.35, 39.49], [-0.48, 8.73, 37.63], [0.75, 6.35, 35.76], [-0.54, 8.75, 33.89], [0.8, 6.36, 32.13], [-0.38, 8.75, 30.21], [4.43, 5.15, 43.3], [3.2, 7.54, 41.38], [4.43, 5.16, 39.49], [3.2, 7.54, 37.63], [4.43, 5.16, 35.76], [3.18, 7.58, 33.93], [4.5, 5.33, 32.03], [3.05, 7.65, 29.91], [-0.48, 2.77, 43.3], [-1.71, 5.15, 41.38], [-0.48, 2.77, 39.49], [-1.71, 5.16, 37.63], [-0.48, 2.77, 35.76], [-1.67, 5.13, 33.87], [-0.5, 2.59, 32.02], [-1.52, 4.98, 30.02], [-2.94, 7.54, 43.3], [1.97, 3.96, 41.38], [-2.94, 7.54, 39.49], [1.98, 3.96, 37.63], [-2.94, 7.54, 35.76], [2.0, 3.93, 33.89], [-3.07, 7.38, 31.92], [1.99, 4.03, 30.18], [1.98, 9.92, 43.3], [-5.4, 6.35, 41.38], [1.98, 9.92, 39.49], [-5.4, 6.35, 37.63], [1.98, 9.93, 35.76], [-5.39, 6.35, 33.95], [-4.15, 4.08, 32.1], [0.5, 0.5, 29.39]], "relaxed_positions_A": [[-3.08, 7.3, 7.1], [3.07, 5.63, 7.76], [-1.54, 8.48, 7.57], [3.07, 3.83, 8.09], [-1.54, 8.12, 9.53], [-1.53, 6.34, 9.99], [3.07, 3.39, 10.08], [4.61, 4.62, 10.63], [-3.07, 8.92, 12.09], [-3.07, 7.17, 12.64], [-1.54, 10.15, 12.64], [3.07, 5.43, 13.18], [-1.54, 9.71, 14.63], [-1.54, 7.97, 15.18], [3.07, 4.98, 15.18], [-1.54, 6.22, 15.72], [3.07, 4.54, 17.17], [-3.07, 8.76, 17.72], [4.61, 5.78, 17.72], [-3.07, 7.01, 18.26], [4.61, 5.33, 19.71], [-1.54, 9.55, 20.26], [-3.07, 6.57, 20.26], [-1.54, 7.8, 20.8], [0.0, 6.12, 22.25], [3.07, 4.38, 22.8], [-1.54, 7.36, 22.8], [-3.07, 8.59, 23.34], [-1.52, 6.9, 24.79], [4.51, 5.13, 25.07], [-3.06, 8.15, 25.3], [-1.53, 9.41, 25.66], [0.05, 7.72, 27.35], [-3.03, 5.78, 27.63], [-1.57, 8.82, 28.01], [3.0, 4.12, 28.26], [-0.0, 1.34, 7.1], [-0.0, 5.63, 7.76], [1.53, 2.52, 7.57], [-0.0, 3.83, 8.09], [1.54, 2.16, 9.53], [-4.61, 6.34, 9.99], [-0.0, 3.39, 10.08], [1.54, 4.62, 10.63], [0.0, 2.96, 12.09], [0.0, 1.21, 12.64], [1.54, 4.19, 12.64], [0.0, 5.43, 13.18], [1.54, 3.75, 14.63], [1.54, 2.0, 15.18], [0.0, 4.98, 15.18], [-4.61, 6.22, 15.72], [0.0, 4.54, 17.17], [0.0, 2.8, 17.72], [1.54, 5.78, 17.72], [0.0, 1.05, 18.26], [1.54, 5.33, 19.71], [1.54, 3.59, 20.26], [0.0, 0.61, 20.26], [1.54, 1.84, 20.8], [-3.07, 6.12, 22.25], [0.0, 4.38, 22.8], [-4.61, 7.36, 22.8], [0.0, 2.63, 23.34], [-4.6, 6.9, 24.78], [1.54, 5.15, 25.22], [-0.0, 2.18, 25.32], [1.53, 3.42, 25.7], [-3.04, 7.58, 27.25], [-0.24, 11.34, 26.96], [1.54, 2.72, 27.94], [0.15, 4.22, 28.71], [-0.0, 7.3, 7.1], [-0.0, 11.59, 7.76], [1.53, 8.48, 7.57], [-0.0, 9.79, 8.09], [1.54, 8.12, 9.53], [1.54, 6.34, 9.99], [-0.0, 9.35, 10.08], [-4.61, 4.62, 10.63], [0.0, 8.92, 12.09], [0.0, 7.17, 12.64], [1.54, 10.15, 12.64], [0.0, 11.39, 13.18], [1.54, 9.71, 14.63], [1.54, 7.97, 15.18], [0.0, 10.95, 15.18], [1.54, 6.22, 15.72], [0.0, 10.5, 17.17], [0.0, 8.76, 17.72], [-4.61, 5.78, 17.72], [0.0, 7.01, 18.26], [-4.61, 5.33, 19.71], [1.54, 9.55, 20.26], [0.0, 6.57, 20.26], [1.54, 7.8, 20.8], [3.07, 6.12, 22.25], [0.0, 10.34, 22.8], [1.54, 7.36, 22.8], [0.0, 8.59, 23.34], [1.55, 6.92, 24.8], [-4.58, 5.14, 25.2], [0.01, 8.16, 25.33], [1.54, 9.41, 25.75], [3.08, 7.68, 27.41], [0.28, 5.95, 27.88], [1.53, 8.94, 28.09], [0.01, 10.32, 28.63], [3.07, 7.3, 7.1], [-3.08, 5.63, 7.76], [-1.54, 2.52, 7.57], [-3.08, 3.83, 8.09], [-1.54, 2.16, 9.53], [4.61, 6.34, 9.99], [-3.07, 3.39, 10.08], [-1.54, 4.62, 10.63], [3.07, 8.92, 12.09], [3.07, 7.17, 12.64], [-1.54, 4.19, 12.64], [-3.07, 5.43, 13.18], [-1.54, 3.75, 14.63], [-1.54, 2.0, 15.18], [-3.07, 4.98, 15.18], [4.61, 6.22, 15.72], [-3.07, 4.54, 17.17], [3.07, 8.76, 17.72], [-1.54, 5.78, 17.72], [3.07, 7.01, 18.26], [-1.54, 5.33, 19.71], [-1.54, 3.59, 20.26], [3.07, 6.57, 20.26], [-1.54, 1.84, 20.8], [0.0, 0.16, 22.25], [-3.07, 4.38, 22.8], [4.61, 7.36, 22.8], [3.07, 8.59, 23.34], [4.58, 6.91, 24.77], [-1.53, 5.14, 25.24], [3.08, 8.17, 25.34], [-1.52, 3.43, 25.81], [-0.02, 1.49, 27.4], [3.02, 5.81, 27.56], [-1.42, 2.82, 28.11], [-2.98, 4.18, 28.61], [0.74, 6.37, 43.24], [-0.49, 8.76, 41.32], [0.74, 6.37, 39.43], [-0.49, 8.76, 37.57], [0.74, 6.37, 35.7], [-0.54, 8.78, 33.86], [0.81, 6.38, 32.09], [-0.37, 8.75, 30.22], [4.43, 5.18, 43.24], [3.2, 7.56, 41.32], [4.43, 5.18, 39.43], [3.2, 7.57, 37.57], [4.43, 5.18, 35.7], [3.15, 7.62, 33.9], [4.49, 5.36, 32.03], [3.02, 7.7, 29.89], [-0.49, 2.79, 43.24], [-1.72, 5.18, 41.32], [-0.49, 2.8, 39.43], [-1.72, 5.18, 37.57], [-0.49, 2.8, 35.7], [-1.64, 5.16, 33.84], [-0.52, 2.64, 32.06], [-1.48, 5.01, 29.98], [-2.94, 7.56, 43.24], [1.97, 3.99, 41.32], [-2.94, 7.57, 39.43], [1.97, 3.99, 37.57], [-2.95, 7.57, 35.7], [1.98, 3.93, 33.86], [-3.06, 7.4, 31.97], [2.02, 4.03, 30.17], [1.97, 9.95, 43.24], [-5.4, 6.37, 41.32], [1.97, 9.95, 39.43], [-5.4, 6.37, 37.57], [1.97, 9.95, 35.7], [-5.4, 6.37, 33.94], [-4.15, 4.11, 32.11], [0.42, 0.54, 29.42]], "largest_force_eV_per_A": 0.045}, "run_times": ["structure search with the learned potential PET-MAD and D3 (184 atoms): 420 s on 16 vCPUs (AMD EPYC).", "r²SCAN+rVV10 potentials and edges of a bulk crystal in our DFT code (4 atoms): 7 s on 16 vCPUs (AMD EPYC).", "HSE06 band edges of a bulk crystal in our DFT code (4 atoms): 7 s on 16 vCPUs (AMD EPYC).", "r²SCAN+rVV10 relaxation of a slab in our DFT code, 3 runs (40 to 184 atoms): 29 to 382 s each on 16 vCPUs (AMD EPYC).", "r²SCAN+rVV10 single point of a slab in our DFT code (184 atoms): 313 s on 60 vCPUs (AMD EPYC).", "r²SCAN+rVV10 single point of a slab in our DFT code, 2 runs (40 to 144 atoms): 16 to 251 s each on 16 vCPUs (AMD EPYC)."]}